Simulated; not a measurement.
{"formula": "Ta3Ru4", "space_group": "Pnma", "property": "Bader charges", "method": {"name": "r²SCAN, with Bader's analysis of the density", "program": "our DFT code", "known_error": "In our tests on over 100 crystals, our DFT code's and VASP's mean charges of an element differed by 0.01 e in the median, and by about 0.3 e at most, in perchlorates, where our DFT code's match a calculation with all the electrons."}, "notes": ["Sites are numbered by element in the order of the structure's list, and are given only where an element's atoms differ by 0.05 e or more.", "A Bader charge is not an oxidation state: in a salt it's usually smaller, and in an alloy it also counts how the atoms share the space.", "Our own script averages the atoms' charges, and gives any maximum of the density on a bond between two like atoms of a non-metal or metalloid to those atoms.", "Electrons between the atoms, as in an electride, count as an atom's unless the density has a maximum there.", "The values leave out spin–orbit coupling."], "values": {"mean_charges_e": {"Ta": 1.32, "Ru": -0.99}, "charges_of_unlike_sites_e": {"Ta1": 1.32, "Ta2": 1.27, "Ta3": 1.38, "Ru1": -1.01, "Ru2": -1.18, "Ru3": -1.04, "Ru4": -0.75}, "mean_basin_volumes_Å3": {"Ta": 12.9, "Ru": 17.5}}, "structure": {"cell": {"a": 5.425, "b": 4.358, "c": 18.376}, "sites": [["Ta", "4c", 0.0023, 0.25, 0.108], ["Ta", "4c", 0.164, 0.25, 0.534], ["Ta", "4c", 0.343, 0.25, 0.8102], ["Ru", "4c", 0.0011, 0.25, 0.3938], ["Ru", "4c", 0.17, 0.25, 0.9635], ["Ru", "4c", 0.3245, 0.25, 0.6677], ["Ru", "4c", 0.3729, 0.25, 0.2621]], "relaxed_in": "r²SCAN", "starting_structure": "a guess, made by putting other elements into another crystal's structure, and relaxing or resizing it with learned potentials"}, "ground_state": {"method": "r²SCAN", "program": "our DFT code", "energy_above_hull_meV_per_atom": 10, "magnetic_order": "none"}, "run_times": {"this_property": ["Our DFT code, r²SCAN single point with Bader charges (28 atoms, 216 k-points): 79 s on 16 vCPUs (Intel Xeon)."]}}